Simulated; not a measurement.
{"formula": "Sc2Pt9Ge", "space_group": "P4/mmm", "property": "Bader charges", "method": {"name": "r²SCAN, with Bader's analysis of the density", "program": "our DFT code", "known_error": "In our tests on over 100 crystals, our DFT code's and VASP's mean charges of an element differed by 0.01 e in the median, and by about 0.3 e at most, in perchlorates, where our DFT code's match a calculation with all the electrons."}, "notes": ["Sites are numbered by element in the order of the structure's list, and are given only where an element's atoms differ by 0.05 e or more.", "A Bader charge is not an oxidation state: in a salt it's usually smaller, and in an alloy it also counts how the atoms share the space.", "Our own script averages the atoms' charges, and gives any maximum of the density on a bond between two like atoms of a non-metal or metalloid to those atoms.", "Electrons between the atoms, as in an electride, count as an atom's unless the density has a maximum there.", "The values leave out spin–orbit coupling."], "structure": {"cell": {"a": 3.963, "c": 11.893}, "sites": [["Sc", "2g", 0, 0, 0.3332], ["Pt", "1c", 0.5, 0.5, 0], ["Pt", "2e", 0, 0.5, 0.5], ["Pt", "2h", 0.5, 0.5, 0.3309], ["Pt", "4i", 0, 0.5, 0.1639], ["Ge", "1a", 0, 0, 0]], "relaxed_in": "r²SCAN", "starting_structure": "a guess, made by putting other elements into a known structure and scaling its cell"}, "values": {"mean_charges_e": {"Sc": 1.72, "Pt": -0.47, "Ge": 0.79}, "charges_of_unlike_sites_e": {"Pt1": -0.3, "Pt2": -0.58, "Pt3": -0.56, "Pt4": -0.42}, "mean_basin_volumes_Å3": {"Sc": 9.0, "Pt": 17.4, "Ge": 12.1}}, "ground_state": {"method": "r²SCAN", "program": "our DFT code", "energy_above_hull_meV_per_atom": 58, "magnetic_order": "none"}, "run_times": {"this_property": ["Our DFT code, r²SCAN single point with Bader charges (12 atoms, 486 k-points): 59 s on 4 vCPUs (Intel Xeon)."]}}